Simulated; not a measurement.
{"formula": "YGaSn", "space_group": "I4_1md", "property": "orbital make-up of the electronic states", "method": {"name": "r²SCAN, with Löwdin's projections of the states", "program": "our DFT code", "known_error": "In our tests on 61 crystals, our DFT code and VASP agreed within 0.05 eV on a centre and 1 point on a share nine times in ten, but another choice of orbitals often changes a share by 10 to 60% of itself, and typically moves a centre by 0.1 eV, or by 0.3 for an early metal's d and 0.7 for a metal's p."}, "notes": ["Our DFT code projects the states on free atoms' orbitals, made orthogonal by Löwdin's method, and our own script averages over energy, so counts and shares are approximate.", "A shell's centre is the mean energy of the middle 80% of its filled states, over all its element's atoms, and its marks are the means around their 10% and 90% points. Its count includes its share of the bonds, so a formally empty shell has one too.", "Energies are from the Fermi level, and states are counted down to −17 eV. A shell may have gaps between its marks, so its centre is a mean and needn't be a level. Weight in a distant band can pull a mark far out, and the centre too.", "Densities of states are of both spins, and are converged to about 5%, except beside narrow peaks and in dips. Those at the Fermi level are averaged over about 0.1 eV, so beside a steep edge they take in its tail.", "The rest of the states lies in shells that aren't named, such as most elements' outer s, or in no orbital, as between the atoms. Most metals' empty p shells aren't projected on, so their neighbours' counts and shares take in part of that weight.", "The d shell of Y is wide enough to take in part of the neighbours' states, so its weight in the filled states and at the Fermi level can be too high.", "These states are calculated without spin–orbit coupling, which would split Sn 5p."], "values": {"filled_shells": {"Y 4d": {"electrons_per_atom": 2.1, "centre_eV": -2.2, "lower_mark_eV": -7.2, "upper_mark_eV": -0.3}, "Ga 4s": {"electrons_per_atom": 1.1, "centre_eV": -7.47, "lower_mark_eV": -10.3, "upper_mark_eV": -2.6}, "Ga 4p": {"electrons_per_atom": 2.4, "centre_eV": -3.54, "lower_mark_eV": -8.6, "upper_mark_eV": -1.0}, "Sn 5s": {"electrons_per_atom": 1.2, "centre_eV": -8.54, "lower_mark_eV": -10.4, "upper_mark_eV": -3.7}, "Sn 5p": {"electrons_per_atom": 2.8, "centre_eV": -3.53, "lower_mark_eV": -7.4, "upper_mark_eV": -1.3}}, "states_at_the_fermi_level_per_eV_per_atom": 0.41, "mean_states_per_eV_per_atom_in_ranges_from_the_fermi_level": {"−1.5 to 0 eV": 0.43, "−0.3 to 0 eV": 0.41, "0 to 0.3 eV": 0.41, "0 to 1.5 eV": 0.48}, "shares_at_the_fermi_level_percent": {"Y 4d": 47, "Ga 4p": 16, "Sn 5p": 14, "Ga 4s": 11, "Sn 5s": 9, "the rest": 4}, "states_at_the_fermi_level_per_eV_per_atom_of_its_element": {"Y 4d": 0.57, "Ga 4s": 0.13, "Ga 4p": 0.19, "Sn 5s": 0.11, "Sn 5p": 0.17}}, "structure": {"cell": {"a": 4.232, "c": 16.224}, "sites": [["Y", "4a", 0, 0, 0], ["Ga", "4a", 0, 0, 0.4251], ["Sn", "4a", 0, 0, 0.5849]], "relaxed_in": "r²SCAN", "starting_structure": "a guess, made by putting other elements into a structure that a learned potential had relaxed, and scaling its cell"}, "ground_state": {"method": "r²SCAN", "program": "our DFT code", "energy_above_hull_meV_per_atom": 190, "magnetic_order": "none"}, "notes_on_the_results": {"notes": ["Within 1.5 eV of the Fermi level the density of states, per eV and atom and averaged over about 0.1 eV, is highest (0.72) at +1.40 eV. Within 1.5 eV of the Fermi level it is lowest (0.34) at −0.40 eV."]}, "run_times": {"this_property": ["Our DFT code, r²SCAN single point with density of states (6 atoms, 9×9×9 k-mesh, 16×16×16 k-mesh for the density of states): 26 s on 16 vCPUs (AMD EPYC)."]}}